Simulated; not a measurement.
{"material": "C2/m MgMoO₄(010) on R-3m KNdTe₂(10-14)", "family": "junctions of semiconductors and insulators", "design": {"substrate": "KNdTe2", "film": "MgMoO4", "fit": 1}, "method": "One abrupt interface between two stoichiometric slabs in vacuum, at 0 K, with the film strained to the substrate. Indices are on the axes of each space group's standard setting. Each crystal was relaxed beforehand in r²SCAN+rVV10 in VASP. The learned potential PET-MAD ranked its faces and endings, and with D3 chose the arrangement, and but for magnetic metals and some other magnets set the film's thinning and inner displacements and each slab's far face, which DFT holds as they are. r²SCAN+rVV10 in our DFT code (PAW, 480 eV, dipole correction) relaxed up to 6 Å on each side of the interface, and the same atoms of each slab alone, for up to three pairs of endings. The values are those of the pair with the highest work of separation less the cost of its two cuts, which is the potential's less what the bare slabs gain in DFT. Band edges are those of the unstrained bulk crystals in HSE06, plus any spin–orbit shift from r²SCAN in VASP, lined up by the atoms' potentials in each slab's middle, and followed to the interface along any field there.", "check_against_measurements": {"summary": "The valence offsets were compared with published measurements on 103 pairs, whatever face was measured, and the conduction offsets on 40, many of them derived from measured gaps. They were 0.91 and 0.93 eV off (root mean square). Half of the valence offsets were within 0.38 eV, but 19 missed by over 1 eV, and the worst by 3.9 eV. Sorted afterwards, those with a face that is said to be made neutral by a partly filled plane, or with a warning of a field, did no better than predicting no change, and those with a gap of over 6 eV were about 1.2 eV off. The work and the dipole are unchecked. About a fifth of the library was added after this comparison: most of its magnets, ordered alloys and semimetals, every crystal of over 24 atoms, and those with Pr, Nd or a noble gas.", "properties": {"valence offset": {"bar": "missed, with a mean error in a change of 0.92 eV, against a bar of 0.35 and 1.76 for predicting no change", "least_change_taken_as_resolved": "0.95 eV"}, "conduction offset": {"bar": "missed, with a mean error in a change of 0.70 eV, against a bar of 0.35 and 1.42 for predicting no change", "least_change_taken_as_resolved": "0.95 eV"}}}, "warnings": ["The 4f electrons of Nd are held in the core, as for a trivalent atom, by pslibrary's PAW files with an added f projector that was set by agreement with VASP.", "In real KNdTe₂, 4f levels can lie inside this gap, which may then be narrower, and neither code has them.", "Nothing tests how far the two crystals would react in time, or whether this interface could be grown. Other faces, endings or oxygen contents can give very different values."], "caution": "Some of these results are doubtful; see the notes after them.", "substrate": {"formula": "KNdTe2", "space_group": "R-3m", "lattice_lengths_A": [4.596, 4.596, 24.346], "face": "(10-14)", "cells_in_the_ending": 1, "outer_planes_before_relaxing": "KNdTe₂, KNdTe₂ at 3.5 Å", "on_the_relaxed_bare_face": "each element's outermost atom lies at a depth of 0.0 Å for Te, 0.1 Å for K and 0.5 Å for Nd", "hse06_gap_eV": 1.59, "r2scan_rvv10_gap_without_spin_orbit_coupling_eV": 1.52, "spin_orbit_coupling_included": true, "bare_ionisation_energy_eV": 4.68, "bare_electron_affinity_eV": 3.09}, "film": {"formula": "MgMoO4", "space_group": "C2/m", "lattice_lengths_A": [10.24, 9.211, 7.018], "face": "(010)", "cells_in_the_ending": 1, "outer_planes_before_relaxing": "MgO₂, Mo at 0.9 Å, O₄ at 1.8 Å (the cut goes through a plane of MgO₆, and leaves it partly filled, with MgO₂)", "on_the_relaxed_bare_face": "each element's outermost atom lies at a depth of 0.0 Å for O, 0.6 Å for Mg and 1.0 Å for Mo", "note": "The lattice lengths are the unstrained crystal's, and the bare levels the strained film's.", "hse06_gap_eV": 5.12, "r2scan_rvv10_gap_without_spin_orbit_coupling_eV": 4.03, "spin_orbit_coupling_included": true, "bare_ionisation_energy_eV": 8.16, "bare_electron_affinity_eV": 3.05}, "fit": "2 cells of MgMoO₄(010) on 3 of KNdTe₂(10-14), with [101] along [3-2-1-1], in 133.7 Å² and 276 atoms; the film is strained by +2.4% and −4.9% in the plane and +1.4% along its normal", "values": {"valence_offset_eV": -3.57, "conduction_offset_eV": -0.04, "work_of_separation_J_per_m2": 0.29, "shortest_distance_across_A": 2.57, "interface_dipole_eV": -0.08, "alignment": "between types I and II, as the two conduction edges are nearly level"}, "standard_errors": {}, "definitions": {"valence_offset_eV": "The film's valence edge less the substrate's.", "conduction_offset_eV": "The film's conduction edge less the substrate's.", "work_of_separation_J_per_m2": "The energy to part the interface into two relaxed slabs, with the film still strained.", "shortest_distance_across_A": "The shortest distance between an atom of the substrate and one of the film.", "interface_dipole_eV": "How far joining raises the film's levels against the substrate's, from where a common vacuum level puts them."}, "search": ["the learned potential PET-MAD, with D3's dispersion, relaxed 32 placings, and has a work of separation of 0.31 J/m² for this one", "KNdTe₂ ends, before relaxing and in one cell of its face, in KNdTe₂, KNdTe₂ at 3.5 Å", "MgMoO₄ ends, before relaxing and in one cell of its face, in MgO₂, Mo at 0.9 Å, O₄ at 1.8 Å (the cut goes through a plane of MgO₆, and leaves it partly filled, with MgO₂)", "the potential has no spin, and was given La in place of Nd"], "other_endings": [], "bonding": "shortest distance across 2.57 Å (O–Nd, the film's atom first); contacts within 1.17 times their covalent radii and 0.7 Å of both atoms' shortest: O–Nd 1.5 per nm² at 2.57–2.64 Å, O–K 1.5 per nm² at 2.82–2.88 Å, Mg–Te 1.5 per nm² at 2.92–3.03 Å, Mo–K 0.7 per nm² at 3.49 Å", "structure": {"cell_A": [[4.596, 9.696, 0.0], [-9.191, 9.696, 0.0], [0.0, 0.0, 57.6]], "symbols": "Te K Nd Te Te K Nd Te Te K Nd Te Te K Nd Te Te K Nd Te Te K Nd Te Te K Nd Te Te K Nd Te Te K Nd Te Te K Nd Te Te K Nd Te Te K Nd Te Te K Nd Te Te K Nd Te Te K Nd Te Te K Nd Te Te K Nd Te Te K Nd Te Te K Nd Te Te K Nd Te Te K Nd Te O O Mg Mo O O O O Mg Mg Mo Mo O O O O O O O O O O Mg Mo Mo Mg O O O O O O Mg Mg Mo Mo O O O O O O O O O O Mg Mo Mo Mg O O O O O O Mg Mg Mo Mo O O O O O O O O O O Mg Mo Mo Mg O O O O O O Mg Mg Mo Mo O O O O O O O O Mo Mg O O O O Mg Mo O O O O Mg Mg Mo Mo O O O O O O O O O O Mg Mo Mo Mg O O O O O O Mg Mg Mo Mo O O O O O O O O O O Mg Mo Mo Mg O O O O O O Mg Mg Mo Mo O O O O O O O O O O Mg Mo Mo Mg O O O O O O Mg Mg Mo Mo O O O O O O O O Mo Mg O O", "substrate_atoms": 84, "positions_from_the_learned_potential_A": [[-6.89, 8.79, 7.08], [-4.59, 6.15, 7.24], [0.0, 10.88, 7.49], [-2.3, 13.16, 7.4], [-0.0, 11.02, 10.62], [-6.89, 8.4, 10.63], [-2.3, 13.28, 10.64], [-4.6, 15.5, 10.77], [-2.3, 13.32, 13.89], [-0.0, 10.68, 14.03], [-4.6, 5.83, 14.03], [-6.89, 8.04, 14.17], [-4.6, 5.8, 17.22], [-2.3, 12.86, 17.37], [-6.89, 8.01, 17.37], [-4.6, 10.22, 17.51], [-6.89, 7.98, 20.56], [-4.6, 5.34, 20.7], [-0.0, 10.19, 20.7], [-2.3, 12.4, 20.84], [0.0, 10.21, 23.95], [-6.89, 7.62, 24.12], [-2.31, 12.42, 24.11], [-4.6, 14.71, 24.12], [-2.33, 12.54, 27.32], [-4.61, 9.86, 27.46], [-4.57, 14.84, 27.25], [-2.29, 16.9, 27.67], [2.3, 8.79, 7.08], [-4.59, 15.85, 7.24], [-4.59, 10.88, 7.49], [-6.89, 13.16, 7.4], [-4.6, 11.02, 10.62], [2.3, 8.4, 10.63], [-6.89, 13.28, 10.64], [-0.0, 5.81, 10.77], [-6.89, 13.32, 13.89], [-4.6, 10.68, 14.03], [-4.6, 15.53, 14.03], [2.3, 8.04, 14.17], [-4.6, 15.5, 17.22], [-6.89, 12.86, 17.37], [2.3, 8.01, 17.37], [0.0, 0.52, 17.51], [2.3, 7.98, 20.56], [-4.6, 15.04, 20.7], [-4.6, 10.19, 20.7], [-6.89, 12.4, 20.84], [-4.61, 10.21, 23.91], [2.27, 7.61, 24.16], [-6.91, 12.47, 24.08], [-0.01, 4.99, 24.26], [-6.81, 12.52, 27.22], [0.02, 0.14, 27.62], [0.0, 5.07, 27.61], [2.31, 7.22, 27.72], [-2.29, 8.79, 7.08], [0.01, 6.15, 7.24], [0.0, 1.19, 7.49], [-2.3, 3.46, 7.4], [-0.0, 1.32, 10.62], [-2.3, 8.4, 10.63], [-2.3, 3.59, 10.64], [-4.6, 5.81, 10.77], [-2.3, 3.62, 13.89], [-0.0, 0.98, 14.03], [-0.0, 5.83, 14.03], [-2.3, 8.04, 14.17], [-0.0, 5.8, 17.22], [-2.3, 3.16, 17.37], [-2.3, 8.01, 17.37], [0.0, 10.22, 17.51], [-2.3, 7.98, 20.56], [-0.0, 5.34, 20.7], [-0.0, 0.49, 20.7], [-2.3, 2.7, 20.84], [0.0, 0.51, 23.96], [-2.29, 7.6, 23.98], [-2.27, 2.75, 24.15], [-4.62, 4.98, 24.11], [-2.35, 2.82, 27.38], [-0.03, 9.86, 27.57], [-4.64, 5.08, 27.23], [-2.37, 7.26, 27.3], [-1.2, 13.27, 50.52], [-3.64, 16.07, 50.52], [-2.42, 14.67, 49.91], [-4.72, 17.1, 49.54], [-3.54, 13.8, 48.6], [-1.3, 15.54, 48.59], [-1.12, 11.19, 48.55], [-3.72, 18.16, 48.55], [-7.31, 9.47, 47.08], [-2.12, 10.18, 47.08], [-5.33, 6.61, 47.13], [-4.1, 13.04, 47.13], [-8.14, 11.29, 47.03], [-1.29, 8.36, 47.04], [-5.75, 8.31, 47.22], [-3.68, 11.34, 47.22], [-3.98, 18.34, 45.82], [-0.87, 11.01, 45.82], [-6.01, 10.55, 45.75], [-3.42, 9.1, 45.75], [-1.45, 15.62, 45.69], [-3.38, 13.73, 45.7], [-2.42, 7.4, 45.51], [-4.71, 9.83, 44.75], [-4.72, 17.1, 44.85], [-2.42, 14.67, 44.17], [-8.06, 11.46, 43.94], [-1.36, 8.19, 43.94], [-3.44, 16.36, 43.88], [-1.4, 12.99, 43.88], [-5.51, 8.6, 43.79], [-3.92, 11.05, 43.79], [-2.63, 11.97, 42.47], [-6.8, 7.68, 42.48], [-0.77, 8.92, 42.48], [-8.66, 10.73, 42.48], [-3.53, 13.8, 42.48], [-1.3, 15.55, 42.48], [-1.25, 10.59, 42.48], [-8.18, 9.06, 42.48], [-3.92, 11.06, 41.16], [-5.51, 8.6, 41.16], [-1.4, 12.99, 41.08], [-3.44, 16.36, 41.08], [-1.36, 8.19, 41.01], [-8.07, 11.46, 41.01], [-2.42, 14.67, 40.81], [-4.71, 17.1, 40.08], [-4.72, 9.83, 40.2], [-2.42, 7.4, 39.47], [-3.48, 13.89, 39.28], [-1.36, 15.46, 39.28], [-3.44, 9.09, 39.21], [-6.0, 10.56, 39.21], [-0.91, 11.02, 39.12], [-3.92, 18.32, 39.12], [-7.22, 9.54, 37.81], [-2.21, 10.11, 37.81], [-5.36, 6.49, 37.81], [-4.06, 13.16, 37.81], [-8.13, 11.37, 37.81], [-1.3, 8.27, 37.81], [-5.85, 8.16, 37.81], [-3.59, 11.49, 37.81], [-3.92, 18.28, 36.48], [-0.92, 11.07, 36.49], [-6.01, 10.6, 36.47], [-3.42, 9.06, 36.47], [-1.34, 15.45, 36.34], [-3.48, 13.89, 36.34], [-2.41, 7.41, 36.07], [-4.71, 9.83, 35.53], [-4.71, 17.08, 35.5], [-2.41, 14.67, 34.78], [-8.01, 11.21, 34.65], [-1.4, 8.47, 34.62], [-3.4, 16.38, 34.51], [-1.44, 12.96, 34.51], [-5.51, 8.62, 34.56], [-3.93, 11.06, 34.58], [-2.72, 11.9, 33.29], [-6.72, 7.74, 33.29], [-0.75, 9.02, 33.11], [-8.66, 10.65, 33.14], [-3.58, 13.72, 33.24], [-1.25, 15.63, 33.23], [-1.21, 10.7, 32.87], [-8.21, 8.97, 32.91], [-3.92, 11.02, 31.92], [-5.54, 8.59, 31.89], [-1.34, 8.08, 31.74], [-8.06, 11.58, 31.76], [-4.73, 9.81, 30.94], [-2.41, 7.37, 30.23], [-3.52, 9.01, 29.92], [-5.89, 10.64, 29.88], [3.4, 8.42, 50.52], [0.95, 11.22, 50.52], [2.18, 9.83, 49.91], [-0.12, 12.25, 49.54], [1.05, 8.95, 48.6], [3.3, 10.69, 48.59], [-5.72, 16.04, 48.55], [0.88, 13.31, 48.55], [-2.71, 4.62, 47.08], [2.47, 5.33, 47.08], [-0.74, 1.77, 47.13], [0.5, 8.19, 47.13], [-3.54, 6.44, 47.03], [-5.89, 13.21, 47.04], [-1.15, 3.46, 47.22], [0.91, 6.49, 47.22], [0.62, 13.49, 45.82], [-5.46, 15.85, 45.82], [-1.41, 5.7, 45.75], [1.17, 4.25, 45.75], [3.14, 10.77, 45.69], [1.21, 8.88, 45.7], [-7.01, 12.25, 45.51], [-0.12, 4.98, 44.75], [-0.12, 12.25, 44.85], [2.18, 9.82, 44.17], [-3.47, 6.61, 43.94], [-5.96, 13.04, 43.94], [1.16, 11.51, 43.88], [3.19, 8.14, 43.88], [-0.91, 3.75, 43.79], [0.67, 6.2, 43.79], [1.97, 7.12, 42.47], [-2.21, 2.83, 42.48], [-5.36, 13.77, 42.48], [-4.06, 5.89, 42.48], [1.06, 8.95, 42.48], [3.3, 10.7, 42.48], [-5.85, 15.43, 42.48], [-3.59, 4.22, 42.48], [0.67, 6.21, 41.16], [-0.91, 3.75, 41.16], [3.2, 8.14, 41.08], [1.16, 11.51, 41.08], [-5.95, 13.04, 41.01], [-3.48, 6.62, 41.01], [2.18, 9.83, 40.81], [-0.12, 12.25, 40.08], [-0.12, 4.98, 40.2], [-7.01, 12.25, 39.47], [1.12, 9.04, 39.28], [3.24, 10.61, 39.28], [1.16, 4.24, 39.21], [-1.4, 5.71, 39.21], [-5.51, 15.87, 39.12], [0.67, 13.48, 39.12], [-2.63, 4.69, 37.81], [2.39, 5.26, 37.81], [-0.77, 1.64, 37.81], [0.53, 8.31, 37.81], [-3.53, 6.52, 37.81], [-5.89, 13.12, 37.81], [-1.25, 3.31, 37.81], [1.01, 6.64, 37.81], [0.71, 13.46, 36.44], [-5.54, 15.87, 36.44], [-1.47, 5.69, 36.39], [1.2, 4.24, 36.42], [3.23, 10.62, 36.34], [1.13, 9.04, 36.35], [-7.0, 12.26, 36.07], [-0.1, 5.0, 35.48], [-0.12, 12.25, 35.5], [2.18, 9.81, 34.79], [-3.29, 6.64, 34.35], [-6.16, 13.09, 34.33], [1.13, 11.45, 34.5], [3.22, 8.16, 34.5], [-0.77, 3.79, 34.42], [0.63, 6.32, 34.62], [1.91, 7.06, 33.32], [-2.16, 2.86, 33.35], [-5.35, 13.9, 33.01], [-4.06, 5.78, 33.04], [1.04, 8.85, 33.19], [3.34, 10.79, 33.24], [-5.72, 15.61, 33.1], [-3.67, 4.09, 33.23], [0.88, 5.8, 32.03], [-1.29, 3.81, 31.78], [-5.81, 13.34, 31.4], [-3.55, 6.3, 31.43], [-0.15, 4.85, 30.99], [-6.96, 12.26, 30.25], [0.82, 3.93, 29.78], [-1.01, 5.92, 29.85]], "relaxed_positions_A": [[-6.89, 8.79, 7.08], [-4.59, 6.15, 7.24], [0.0, 10.88, 7.49], [-2.3, 13.16, 7.4], [-0.0, 11.02, 10.62], [-6.89, 8.4, 10.63], [-2.3, 13.28, 10.64], [-4.6, 15.5, 10.77], [-2.3, 13.32, 13.89], [0.0, 10.68, 14.03], [-4.6, 5.83, 14.03], [-6.89, 8.04, 14.17], [-4.6, 5.8, 17.22], [-2.3, 12.86, 17.37], [-6.89, 8.01, 17.37], [-4.6, 10.22, 17.51], [-6.89, 7.98, 20.56], [-4.6, 5.34, 20.7], [0.0, 10.19, 20.7], [-2.3, 12.4, 20.84], [0.01, 10.19, 23.9], [-6.88, 7.58, 24.09], [-2.31, 12.33, 24.04], [-4.6, 14.62, 24.07], [-2.33, 12.47, 27.23], [-4.63, 9.77, 27.4], [-4.57, 14.74, 27.12], [-2.28, 16.76, 27.65], [2.3, 8.79, 7.08], [-4.59, 15.85, 7.24], [-4.59, 10.88, 7.49], [-6.89, 13.16, 7.4], [-4.6, 11.02, 10.62], [2.3, 8.4, 10.63], [-6.89, 13.28, 10.64], [-0.0, 5.81, 10.77], [-6.89, 13.32, 13.89], [-4.6, 10.68, 14.03], [-4.6, 15.53, 14.03], [2.3, 8.04, 14.17], [-4.6, 15.5, 17.22], [-6.89, 12.86, 17.37], [2.3, 8.01, 17.37], [0.0, 0.52, 17.51], [2.3, 7.98, 20.56], [-4.6, 15.04, 20.7], [-4.6, 10.19, 20.7], [-6.89, 12.4, 20.84], [-4.61, 10.19, 23.88], [2.26, 7.56, 24.14], [-6.93, 12.4, 24.01], [-0.01, 4.9, 24.24], [-6.83, 12.45, 27.15], [0.01, 0.05, 27.5], [-0.0, 4.98, 27.52], [2.32, 7.08, 27.71], [-2.29, 8.79, 7.08], [0.01, 6.15, 7.24], [0.0, 1.19, 7.49], [-2.3, 3.46, 7.4], [-0.0, 1.32, 10.62], [-2.3, 8.4, 10.63], [-2.3, 3.59, 10.64], [-4.6, 5.81, 10.77], [-2.3, 3.62, 13.89], [0.0, 0.98, 14.03], [0.0, 5.83, 14.03], [-2.3, 8.04, 14.17], [0.0, 5.8, 17.22], [-2.3, 3.16, 17.37], [-2.3, 8.01, 17.37], [0.0, 10.22, 17.51], [-2.3, 7.98, 20.56], [0.0, 5.34, 20.7], [0.0, 0.49, 20.7], [-2.3, 2.7, 20.84], [-0.0, 0.48, 23.92], [-2.29, 7.55, 23.93], [-2.26, 2.69, 24.08], [-4.62, 4.89, 24.05], [-2.34, 2.77, 27.31], [-0.02, 9.78, 27.45], [-4.65, 4.97, 27.08], [-2.38, 7.13, 27.23], [-1.2, 13.27, 50.48], [-3.64, 16.07, 50.48], [-2.42, 14.67, 49.86], [-4.71, 17.09, 49.49], [-3.54, 13.8, 48.55], [-1.29, 15.53, 48.54], [-1.12, 11.18, 48.5], [-3.71, 18.15, 48.5], [-7.31, 9.46, 47.03], [-2.12, 10.17, 47.03], [-5.33, 6.61, 47.08], [-4.09, 13.03, 47.08], [-8.14, 11.28, 46.98], [-1.29, 8.35, 46.99], [-5.74, 8.3, 47.17], [-3.68, 11.33, 47.17], [-3.97, 18.33, 45.77], [-0.86, 11.0, 45.77], [-6.0, 10.54, 45.7], [-3.42, 9.09, 45.7], [-1.45, 15.61, 45.64], [-3.38, 13.72, 45.65], [-2.41, 7.39, 45.46], [-4.71, 9.82, 44.7], [-4.71, 17.09, 44.8], [-2.41, 14.66, 44.12], [-8.06, 11.45, 43.89], [-1.36, 8.18, 43.89], [-3.43, 16.35, 43.83], [-1.4, 12.98, 43.83], [-5.5, 8.59, 43.74], [-3.92, 11.04, 43.74], [-2.62, 11.96, 42.43], [-6.8, 7.67, 42.43], [-0.76, 8.91, 42.43], [-8.66, 10.73, 42.43], [-3.53, 13.79, 42.43], [-1.3, 15.54, 42.43], [-1.25, 10.58, 42.43], [-8.18, 9.06, 42.43], [-3.92, 11.05, 41.11], [-5.5, 8.59, 41.11], [-1.39, 12.98, 41.03], [-3.43, 16.35, 41.03], [-1.36, 8.18, 40.96], [-8.07, 11.46, 40.96], [-2.41, 14.67, 40.76], [-4.71, 17.09, 40.03], [-4.71, 9.82, 40.15], [-2.41, 7.39, 39.42], [-3.47, 13.88, 39.23], [-1.35, 15.45, 39.23], [-3.43, 9.08, 39.16], [-5.99, 10.55, 39.16], [-0.91, 11.01, 39.07], [-3.92, 18.32, 39.07], [-7.22, 9.53, 37.76], [-2.21, 10.1, 37.76], [-5.36, 6.49, 37.76], [-4.06, 13.15, 37.76], [-8.12, 11.37, 37.76], [-1.3, 8.27, 37.76], [-5.84, 8.15, 37.76], [-3.58, 11.48, 37.76], [-3.93, 18.27, 36.43], [-0.9, 11.06, 36.43], [-6.0, 10.6, 36.44], [-3.41, 9.05, 36.43], [-1.33, 15.44, 36.29], [-3.49, 13.89, 36.29], [-2.4, 7.41, 36.01], [-4.72, 9.82, 35.49], [-4.72, 17.07, 35.44], [-2.41, 14.66, 34.71], [-8.02, 11.19, 34.62], [-1.36, 8.45, 34.6], [-3.39, 16.37, 34.46], [-1.44, 12.94, 34.46], [-5.52, 8.6, 34.55], [-3.94, 11.04, 34.53], [-2.72, 11.88, 33.22], [-6.71, 7.73, 33.22], [-0.75, 9.0, 33.06], [-8.65, 10.64, 33.09], [-3.57, 13.7, 33.19], [-1.25, 15.61, 33.2], [-1.2, 10.68, 32.84], [-8.2, 8.96, 32.87], [-3.9, 11.01, 31.85], [-5.51, 8.57, 31.87], [-1.36, 8.05, 31.72], [-8.04, 11.59, 31.74], [-4.71, 9.79, 30.89], [-2.42, 7.33, 30.15], [-3.51, 8.98, 29.87], [-5.89, 10.6, 29.85], [3.4, 8.42, 50.48], [0.96, 11.22, 50.48], [2.18, 9.82, 49.86], [-0.12, 12.24, 49.49], [1.06, 8.95, 48.55], [3.3, 10.68, 48.54], [-5.71, 16.03, 48.5], [0.88, 13.3, 48.5], [-2.71, 4.61, 47.03], [2.47, 5.32, 47.03], [-0.73, 1.76, 47.08], [0.5, 8.18, 47.08], [-3.54, 6.43, 46.98], [-5.88, 13.2, 46.99], [-1.15, 3.46, 47.17], [0.91, 6.48, 47.17], [0.62, 13.48, 45.77], [-5.46, 15.85, 45.77], [-1.41, 5.69, 45.7], [1.18, 4.24, 45.7], [3.15, 10.77, 45.64], [1.21, 8.87, 45.65], [-7.01, 12.24, 45.46], [-0.12, 4.97, 44.7], [-0.12, 12.24, 44.8], [2.18, 9.82, 44.12], [-3.46, 6.61, 43.89], [-5.96, 13.03, 43.89], [1.16, 11.5, 43.83], [3.2, 8.13, 43.83], [-0.91, 3.74, 43.74], [0.68, 6.2, 43.74], [1.97, 7.11, 42.43], [-2.21, 2.83, 42.43], [-5.36, 13.76, 42.43], [-4.06, 5.88, 42.43], [1.07, 8.94, 42.43], [3.3, 10.69, 42.43], [-5.84, 15.43, 42.43], [-3.58, 4.21, 42.43], [0.67, 6.2, 41.11], [-0.91, 3.74, 41.11], [3.2, 8.13, 41.03], [1.16, 11.5, 41.03], [-5.95, 13.03, 40.96], [-3.47, 6.61, 40.96], [2.18, 9.82, 40.76], [-0.12, 12.24, 40.03], [-0.12, 4.97, 40.15], [-7.01, 12.24, 39.42], [1.12, 9.03, 39.23], [3.24, 10.6, 39.23], [1.16, 4.23, 39.16], [-1.4, 5.71, 39.16], [-5.5, 15.86, 39.07], [0.68, 13.47, 39.07], [-2.62, 4.69, 37.76], [2.39, 5.25, 37.76], [-0.76, 1.64, 37.76], [0.53, 8.3, 37.76], [-3.53, 6.52, 37.76], [-5.89, 13.12, 37.76], [-1.25, 3.31, 37.76], [1.01, 6.63, 37.76], [0.71, 13.46, 36.39], [-5.53, 15.85, 36.39], [-1.46, 5.69, 36.34], [1.21, 4.23, 36.38], [3.24, 10.61, 36.29], [1.13, 9.04, 36.3], [-7.0, 12.25, 36.01], [-0.09, 5.0, 35.44], [-0.11, 12.25, 35.44], [2.19, 9.8, 34.72], [-3.32, 6.67, 34.33], [-6.14, 13.07, 34.31], [1.15, 11.44, 34.45], [3.21, 8.15, 34.44], [-0.75, 3.79, 34.37], [0.65, 6.31, 34.57], [1.9, 7.02, 33.22], [-2.14, 2.87, 33.27], [-5.35, 13.87, 32.97], [-4.06, 5.79, 33.02], [1.05, 8.83, 33.12], [3.34, 10.78, 33.19], [-5.72, 15.58, 33.07], [-3.66, 4.1, 33.25], [0.89, 5.76, 31.96], [-1.29, 3.79, 31.71], [-5.82, 13.29, 31.38], [-3.54, 6.28, 31.42], [-0.14, 4.83, 30.89], [-6.95, 12.24, 30.17], [0.81, 3.88, 29.7], [-1.0, 5.91, 29.78]], "largest_force_eV_per_A": 0.062}, "notes_on_the_results": {"warnings": ["MgMoO₄'s bare levels, and so the dipole, are those of its partly filled plane, and may be far from a real surface's. So may the line-up, where the crystals hardly bond."]}, "run_times": ["structure search with the learned potential PET-MAD and D3 (276 atoms): 851 s on 16 vCPUs (AMD EPYC).", "r²SCAN+rVV10 potentials and edges of a bulk crystal in our DFT code, 2 runs (4 to 24 atoms): 5 to 17 s each on 16 vCPUs (AMD EPYC, Intel Xeon).", "HSE06 band edges of a bulk crystal in our DFT code (4 atoms): 37 s on 16 vCPUs (AMD EPYC).", "HSE06 band edges of a bulk crystal in our DFT code (24 atoms): 19 s on 60 vCPUs (AMD EPYC).", "r²SCAN+rVV10 relaxation of a slab in our DFT code, 3 runs (84 to 276 atoms): 196 to 2,188 s each on 16 vCPUs (Intel Xeon).", "r²SCAN+rVV10 single point of a slab in our DFT code, 3 runs (84 to 276 atoms): 63 to 401 s each on 16 vCPUs (Intel Xeon)."]}